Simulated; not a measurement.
{"film": "amorphous In–Zn oxide (In:Zn = 1:2)", "defect": "an added N₂ molecule", "method": "Plane-wave PAW DFT in our DFT code, at the one k-point (¼, ¼, ¼) and at the film's own fixed lattice. r²SCAN found the structures, with the middle of a smooth cutoff at 330 eV in the searches and then at 540 eV. HSE06, DD-PBE0 and HISS are single points at those structures, at 510 eV. DD-PBE0 has 1/ε∞ = 0.249 of exact exchange, by the film's calculated ε∞, and HISS is a double range-separated hybrid. An even number of electrons was relaxed without spin, and then tested for a lower magnetic state in r²SCAN, but not in the hybrids. \"HSE06, relaxed\" is no single point, but has each structure converged again in HSE06. At each charge DFT relaxed starting structures about the site. Where a first round of those gave a form of the wanted sort, with an even number of electrons, a learned potential proposed more. The lowest form of that sort was taken, which needn't be the lowest in the cell. Where hops were searched, it then settled, step by step, into any lower minimum that it reaches with its charge kept, either over less than 0.2 eV or, if that minimum is no hop away, by a way no higher than its lowest hop. The film wasn't annealed about it. Only whole, neutral N₂ was searched. The first starts lay within about 3.5 Å of the chosen O, and were followed wherever they relaxed to. No dispersion correction was added, which would lower a molecule's energy in the film. Its turning and rattling are treated as harmonic vibrations, which is crude in a wide void. A hop moves the defect by over 1.5 Å, or changes which anions are bonded to each other. It keeps its charge all the way, and in r²SCAN has a barrier back of at least 0.15 eV. Ways on which the charge leaves for a band weren't aimed at, and don't count. A hop may only cross the void that it's in, and leaving that can take several times as much, so the lowest doesn't show how mobile it is. It starts beside its cell's widest void, so the barriers to leaving that are probably higher than those between narrower places. A hop's barrier is r²SCAN's highest saddle over the start, with no zero-point energy or correction for images. Where it has several, those within 0.1 eV of that one were tested too, and some lower ones, as where its prefactor is large. Its rate adds the waiting time over any of them that lengthens the wait by a quarter or more in some method. An untested one may still be the slowest. A rate is along that one way, and counts no time in any minimum but the start. A hop's end may fall further. A single hop may be undone, so these aren't the activation energies of diffusion. Rates are from harmonic transition-state theory with quantum modes and no thermal expansion, times Skodje and Truhlar's tunnelling factor for a parabolic barrier. A prefactor is one saddle's rate divided by exp(−barrier/kT), so it includes the zero-point energy, which the barrier leaves out. Every method's rate has r²SCAN's prefactor, in which any other mode within 15 cm⁻¹ of zero counts as 15. A hop is a site's lowest of its sort in r²SCAN, even where the defect would sooner ionise. A site has no value where none of that sort was converged, and may have none where its search suggests a lower one, so those that have one needn't be typical. Nor has it one in a method in which the hop is shallow, with a filled level at its start or a counted saddle over the conduction edge or within 0.3 eV of it. Of a site's hops that end with the same sort of bonds among anions, only the lowest counts, and none does where a lower way was left unjoined. Two sites that lead to one form and hop count once. Each quantity is over the sites that have it in all the methods shown, if there are at least four, and a method that lacks over a fifth of its sites isn't shown. Any groups are by the metals about the defect's anion at the start.", "film's_making": "The film is modelled by 7 cubic, periodic and stoichiometric cells of 156 atoms, with no surface and no hydrogen of their own. A learned potential cooled each from a melt, at 10 K/ps from 1,900 to 700 K, at no pressure. 1 more of this film's cells was dropped for beginning to crystallise. r²SCAN relaxed the cells to zero pressure, though a cube keeps a shear stress of about 1 GPa, and aged them: it put a vacancy (neutral, and +2) or a proton at each O, or a hydride beside each metal atom, relaxed, undid that and relaxed again, and kept any form that was over 0.04 eV lower with no O–O or metal–metal bond. A wider search can still find lower ones. A sputtered or ALD film isn't made so, and its structure may differ.", "known_errors": {"hops": "At 14 sites of seven such defects in two compositions, r²SCAN's search was repeated with about twice the starts and paths. Two, of F and Cl in an O's place, found lower starts and hadn't ended. Of the others' 14 lowest barriers, eight stayed within 0.05 eV, and six fell, by 3 to 23%, so a lower hop is often missed. Converged again in cells four times as large, in r²SCAN at the lower cutoff, 13 barriers moved by 0.06 eV (root mean square; 4% of their mean), and one of them by about 20%. Another, which moves 26 atoms, didn't converge there. At the same structures, 94 r²SCAN barriers, none of them O₂'s, differed in VASP by 0.05 eV (root mean square; 4% of their mean), and the oxide ion's by 9%. Against the RPA at the same structures, 131 barriers of F, Cl, N₂ and the oxide ion differed by 8% in r²SCAN, 4% in HSE06, 5% in DD-PBE0 and 14% in HISS (root mean squares, over their mean of 1.3 eV). These defects' prefactors weren't tested, and nor was the harmonic approximation."}, "lab_check": {"hops": "We know of no measured barrier or rate that is surely this defect's, so these values are unchecked."}, "density_g/cm³": 6.17, "sites": "7 in 7 cells, each an O that was chosen beside its cell's widest void", "of_which_are_in_a_lower_form_of_their_cell,_to_which_the_defect_led,_and_needn't_be_typical": 1, "sites_at_which_a_hop_was_found,_by_charge": {"0": 7}, "the barrier of the lowest hop found at charge 0 (N₂ moves to another place), in eV": {"sites": 7, "mean": {"r²SCAN": 1.66, "HSE06": 1.69, "DD-PBE0": 1.69, "HISS": 1.77, "HSE06, relaxed": 1.69}, "standard_deviation": {"r²SCAN": 0.69, "HSE06": 0.74, "DD-PBE0": 0.74, "HISS": 0.79, "HSE06, relaxed": 0.74}, "least": {"r²SCAN": 0.29, "HSE06": 0.26, "DD-PBE0": 0.26, "HISS": 0.28, "HSE06, relaxed": 0.27}, "most": {"r²SCAN": 2.41, "HSE06": 2.46, "DD-PBE0": 2.46, "HISS": 2.53, "HSE06, relaxed": 2.46}}, "log10 of the rate per second of the lowest hop found at charge 0 (N₂ moves to another place), at 100 °C": {"sites": 7, "mean": {"r²SCAN": -9.3, "HSE06": -9.6, "DD-PBE0": -9.7, "HISS": -10.7, "HSE06, relaxed": -9.6}, "standard_deviation": {"r²SCAN": 9.4, "HSE06": 10.0, "DD-PBE0": 10.0, "HISS": 10.6, "HSE06, relaxed": 10.0}}, "log10 of the rate per second of the lowest hop found at charge 0 (N₂ moves to another place), at 250 °C": {"sites": 7, "mean": {"r²SCAN": -2.9, "HSE06": -3.1, "DD-PBE0": -3.1, "HISS": -3.9, "HSE06, relaxed": -3.1}, "standard_deviation": {"r²SCAN": 6.7, "HSE06": 7.1, "DD-PBE0": 7.1, "HISS": 7.5, "HSE06, relaxed": 7.1}}, "log10 of the rate per second of the lowest hop found at charge 0 (N₂ moves to another place), at 400 °C": {"sites": 7, "mean": {"r²SCAN": 0.7, "HSE06": 0.5, "DD-PBE0": 0.5, "HISS": -0.1, "HSE06, relaxed": 0.5}, "standard_deviation": {"r²SCAN": 5.3, "HSE06": 5.6, "DD-PBE0": 5.6, "HISS": 5.8, "HSE06, relaxed": 5.6}}}